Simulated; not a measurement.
{"title": "Diffusion of P through RuAl, as an interstitial", "series": ["Light impurities in RuAl, between the sites", "P in intermetallic compounds, between the sites"], "method": "Plane-wave PAW DFT in VASP 6.6.1, in a neutral periodic cell of the ideal crystal, of fixed size, with no spin–orbit coupling. The supercells have no spin, though PBEsol tested the guest's main structures for a moment. The learned potentials PET-MAD-S 1.6 and PET-OMat-S 1.0 proposed structures and shaped the optimiser's steps, and give none of the values. r²SCAN relaxed them with quicker settings: a coarse 2×2×2 k-mesh, a smearing of 0.2 eV, a cutoff of 400 eV, and softer PAW datasets, some with fewer semicore shells. Those also gave the guest's force constants, by central differences with the host held still. Its final energies are single points at 500 eV, with the recommended or harder datasets, on a 5×5×5 mesh in the coarse mesh's density (Harris's energy), extrapolated from a smearing of 0.1 eV to none. For those each structure was given any symmetry that it had within 0.1 Å, and stretched to those datasets' lattice, which was relaxed at 800 eV. r²SCAN+rVV10, PBEsol and RPBE gave single points at those structures on the coarse mesh, stretched to each one's own lattice (for r²SCAN+rVV10 only to first order, by the pressure), and take r²SCAN's correction for the mesh and its force constants. Each relaxed its own gases and elements.", "search": "Between them the potentials found 8 forms and tried 51 paths. r²SCAN's runs on those that could matter numbered 3 for single points, 1 for relaxations and 1 for searches for saddles. Each new saddle that converged was followed down to its ends. Twenty random cases were searched again, harder and from another seed but with the same potentials. They gave no path that was over 0.02 eV (1%) lower. The guest may push out a host atom that stays near, but the crystal has no other defect. In a real film, grain boundaries are often much faster than the lattice.", "definitions": "A migration barrier is the highest saddle of the lowest path found on which the guest can travel without end in those directions, over its lowest form. Directions are on the conventional cell's three axes. The diffusivity is a lone interstitial's, from harmonic transition-state theory for each hop found, summed over the crystal's network of them. It counts only the guest's own vibrations, and leaves out the host's, tunnelling, recrossing, expansion, melting and changes of phase. The theory fails where a barrier is under a few kT, and an error of 0.1 eV is 0.75 decades at 400 °C. The activation energy and D₀ are those of the tangent to ln D against 1/kT. The permeability is the interstitials' steady flux times a film's thickness, with 1 bar of each named gas on one side and no guest on the other. It assumes a dilute solution, surfaces in equilibrium with the gases, and that no compound of the guest forms, so under a reactive gas it's only a coefficient, to be scaled down to the guest's real activity. A relaxation volume is the defect's swelling of the crystal at a fixed shape: the rise in the cell's pressure times its volume, over the bulk modulus for an even scaling of the perfect crystal. A free crystal's can differ much where the crystal is anisotropic or its atoms shift under pressure, and a small one even in sign. The strain energy is roughly what the even swelling would release, and hasn't been taken off.", "known_errors": "We found no sound measurement for this sort of guest and host, so these values are unchecked. In tests, a still finer mesh moved barriers by up to 0.04 eV (3%) in eight cases, harder datasets at 600 eV by up to 0.01 eV (1%) in six, and a self-consistent density by as much in five. The fine mesh's own correction can be 0.2 eV (about 10%), so the path that the coarse one chose may not be quite the lowest. The cell's size wasn't tested. Relaxation volumes come from the coarse mesh, and were up to 12% off for five interstitials, and probably about 20% for copper's vacancy, though one doubtful test gave 50%. A hop that seemed to lie well under the highest had only one single point, which can miss its top.", "host": {"name": "RuAl", "structure": "CsCl type", "space_group": "Pm-3m (221)", "r²SCAN lattice constants, Å": [2.983, 2.983, 2.983], "r²SCAN bulk modulus, under a uniform stretch with no relaxation, GPa": 222, "supercell": "108 sites, about 13 Å or more from their images", "formation energy, eV per atom": {"r²SCAN": -0.72, "r²SCAN+rVV10": -0.71, "PBEsol": -0.63, "RPBE": -0.64}, "r²SCAN mean Bader charges, e": {"Ru": -2.05, "Al": 2.05}}, "traps": "In r²SCAN, the Al vacancy binds this guest by 6.82 eV. That vacancy isn't a plain one: when alone a host atom takes another element's site. In r²SCAN, the Ru vacancy binds this guest by 4.81 eV. That vacancy isn't a plain one: with the guest a host atom takes another element's site. With vacancies in equilibrium, r²SCAN has at most about 10^-24 of the guests as interstitials at 400 °C. So a measured diffusivity would be that much lower, unless the guest moves faster with vacancies, which wasn't calculated. Such traps lower the effective diffusivity, but not the steady permeation by interstitials.", "values": {"migration barrier in all three dimensions, eV": {"static": {"r²SCAN": 0.36, "r²SCAN+rVV10": 0.34, "PBEsol": 0.32, "RPBE": 0.34}, "with zero-point energies": {"r²SCAN": 0.32, "r²SCAN+rVV10": 0.31, "PBEsol": 0.29, "RPBE": 0.31}}, "agreement": "r²SCAN, r²SCAN+rVV10, PBEsol and RPBE put the lowest static barrier from 0.32 to 0.36 eV, a spread of 11% of r²SCAN's value.", "diffusivity": {"log₁₀ D, with D in m²/s": {"100 °C": {"r²SCAN": -11.1, "r²SCAN+rVV10": -10.9, "PBEsol": -10.7, "RPBE": -10.9}, "400 °C": {"r²SCAN": -9.0, "r²SCAN+rVV10": -8.9, "PBEsol": -8.7, "RPBE": -8.9}, "800 °C": {"r²SCAN": -8.0, "r²SCAN+rVV10": -8.0, "PBEsol": -7.9, "RPBE": -7.9}}, "activation energy at 400 °C, eV": {"r²SCAN": 0.35, "r²SCAN+rVV10": 0.34, "PBEsol": 0.32, "RPBE": 0.34}, "log₁₀ D₀ at 400 °C, with D₀ in m²/s": {"r²SCAN": -6.4, "r²SCAN+rVV10": -6.4, "PBEsol": -6.4, "RPBE": -6.4}}, "log₁₀ of the permeability, in atoms m⁻¹ s⁻¹": {"under P₂": {"100 °C": {"r²SCAN": -12.5, "r²SCAN+rVV10": -11.0, "PBEsol": -9.4, "RPBE": -14.7}, "400 °C": {"r²SCAN": 0.8, "r²SCAN+rVV10": 1.7, "PBEsol": 2.6, "RPBE": -0.4}, "800 °C": {"r²SCAN": 7.1, "r²SCAN+rVV10": 7.6, "PBEsol": 8.2, "RPBE": 6.3}}, "under PH₃ and H₂": {"100 °C": {"r²SCAN": -18.8, "r²SCAN+rVV10": -17.3, "PBEsol": -17.0, "RPBE": -18.9}, "400 °C": {"r²SCAN": -0.2, "r²SCAN+rVV10": 0.6, "PBEsol": 0.8, "RPBE": -0.3}, "800 °C": {"r²SCAN": 8.5, "r²SCAN+rVV10": 9.1, "PBEsol": 9.2, "RPBE": 8.5}}}}, "the lowest form, in r²SCAN": {"form": "The guest lies 1.49 Å from the nearest site, which is one of Al.", "guest's nearest atoms' distances, Å": {"Al": [2.15, 2.15], "Ru": [2.16, 2.16, 2.16, 2.16]}, "guest's Bader charge, e": -0.8, "guest's Bader volume, Å³": 13.3, "quanta of the guest's vibrations, meV": [60, 60, 65], "relaxation volume, Å³": 21.1, "strain energy of the fixed cell, eV": 0.21, "atoms around the guest (x y z from it, Å)": "Al 0.00 0.00 -2.15; Al 0.00 0.00 2.15; Ru -1.53 -1.53 0.00; Ru 1.53 1.53 0.00; Ru 1.53 -1.53 0.00; Ru -1.53 1.53 0.00; Al -3.00 0.00 1.54; Al 0.00 -3.00 1.54; Al 3.00 0.00 -1.54; Al 0.00 3.00 -1.54; Al 3.00 0.00 1.54; Al 0.00 3.00 1.54; Al -3.00 0.00 -1.54; Al 0.00 -3.00 -1.54"}, "the highest saddle for travel in all three dimensions, in r²SCAN": {"on a hop in which": "the guest moves 1.05 Å", "form": "The guest lies 1.14 Å from the nearest site, which is one of Al. Site with no atom of its own within 0.7 Å: Al (1.1 Å from the guest). An atom of Al (2.1 Å from the guest) lies off the sites, or shares one.", "guest's nearest atoms' distances, Å": {"Al": [2.1, 2.33], "Ru": [2.12, 2.12, 2.39, 2.39]}, "guest's Bader charge, e": -0.84, "guest's Bader volume, Å³": 13.6, "quanta of the guest's vibrations across the path, meV": [56, 67], "relaxation volume, Å³": 20.3, "strain energy of the fixed cell, eV": 0.2, "atoms around the guest (x y z from it, Å)": "Al 0.00 1.06 -1.81; Ru -1.69 -1.14 0.59; Ru 1.69 -1.14 0.59; Al 0.00 0.52 2.27; Ru 1.44 1.86 0.39; Ru -1.44 1.86 0.39; Al 0.00 -2.54 -1.01; Ru 1.46 -0.90 -2.45; Ru -1.46 -0.90 -2.45; Al 0.00 -2.53 2.04; Al 3.06 0.51 -1.05; Al -3.06 0.51 -1.05"}, "path": {"about": "These hops can be repeated without end, with any steps between forms that differ by under 0.35 Å, which are taken to have no barrier and aren't listed. Energies here are r²SCAN's with the quicker settings, which can be 0.1 eV or more off, over form A, which is the lowest. A form with no energy wasn't fully relaxed in DFT, and its shape may be a learned potential's.", "forms": {"A": {"energy, eV": 0.0, "form": "The guest lies 1.49 Å from the nearest site, which is one of Al.", "guest's nearest atoms' distances, Å": {"Al": [2.15, 2.15], "Ru": [2.16, 2.16, 2.16, 2.16]}}, "B": {"energy, eV": null, "form": "The guest lies 1.0 Å from the nearest site, which is one of Al. Site with no atom of its own within 0.7 Å: Al (1.0 Å from the guest). An atom of Al (2.1 Å from the guest) lies off the sites, or shares one.", "guest's nearest atoms' distances, Å": {"Al": [2.07, 2.51, 2.51], "Ru": [2.11, 2.11, 2.58, 2.59, 2.59, 2.59]}}}, "hops": [{"from": "A", "to": "B", "in which": "the guest moves 1.05 Å", "top, eV": 0.33}, {"from": "B", "to": "A", "in which": "the guest moves 1.05 Å", "top, eV": 0.33}]}, "run_times": ["a perfect crystal, relaxed in r²SCAN in VASP, 4 runs (1 to 2 atoms): 42 to 171 s each on 32 vCPUs (AMD EPYC, Intel Xeon).", "a perfect crystal, relaxed in PBEsol in VASP, 3 runs (1 to 2 atoms): 27 to 61 s each on 32 vCPUs (AMD EPYC).", "a perfect crystal, relaxed in RPBE in VASP, 3 runs (1 to 2 atoms): 25 to 104 s each on 32 vCPUs (AMD EPYC).", "a perfect crystal, relaxed in r²SCAN+rVV10 in VASP, 3 runs (1 to 2 atoms): 52 to 169 s each on 32 vCPUs (AMD EPYC, Intel Xeon).", "a reference gas, relaxed in r²SCAN in VASP, with its vibrations, 3 runs (2 to 4 atoms): 186 to 377 s each on 16 vCPUs (AMD EPYC).", "a reference gas, relaxed in PBEsol in VASP, with its vibrations, 3 runs (2 to 4 atoms): 65 to 195 s each on 16 vCPUs (AMD EPYC, Intel Xeon).", "a reference gas, relaxed in RPBE in VASP, with its vibrations, 3 runs (2 to 4 atoms): 90 to 153 s each on 16 vCPUs (AMD EPYC).", "a reference gas, relaxed in r²SCAN+rVV10 in VASP, with its vibrations, 3 runs (2 to 4 atoms): 446 to 859 s each on 16 vCPUs (AMD EPYC).", "single points in r²SCAN and r²SCAN+rVV10 in VASP, with Bader charges by critic2, and r²SCAN's levels on the fine mesh, 3 runs (108 to 109 atoms): 3,596 to 6,998 s each on 32 vCPUs (AMD EPYC).", "a PBEsol single point in VASP, on the coarse mesh, 3 runs (108 to 109 atoms): 490 to 833 s each on 16 vCPUs (AMD EPYC, Intel Xeon).", "a RPBE single point in VASP, on the coarse mesh, 3 runs (108 to 109 atoms): 670 to 1,043 s each on 16 vCPUs (AMD EPYC).", "a search for forms and paths with the learned potential PET-MAD-S 1.6, which only proposes structures (109 atoms): 1,067 s on 8 vCPUs (Intel Xeon).", "a search for forms and paths with the learned potential PET-OMat-S 1.0, which only proposes structures (109 atoms): 414 s on 8 vCPUs (AMD EPYC).", "the choice of the next runs, with any further paths from the learned potential PET-MAD-S 1.6, 3 runs: 2 s each on 4 vCPUs (AMD EPYC).", "a r²SCAN single point in VASP, to screen a proposed structure, 3 runs (109 atoms): 442 to 922 s each on 16 vCPUs (AMD EPYC, Intel Xeon).", "a r²SCAN relaxation in VASP, with the guest's force constants (109 atoms): 2,308 s on 32 vCPUs (AMD EPYC).", "a r²SCAN search for a saddle in VASP, with the guest's force constants and a descent to its ends (109 atoms): 3,713 s on 32 vCPUs (AMD EPYC).", "PBEsol single points in VASP, with and without spin, 2 runs (109 atoms): 1,079 to 1,261 s each on 16 vCPUs (AMD EPYC)."]}